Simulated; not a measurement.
{"formula": "Nb6AuAl", "space_group": "Pm-3", "property": "magnetic ground state among collinear orders", "method": {"name": "r²SCAN", "program": "dft", "known_error": "On metals with no moment on V to Ni or in an f shell in our tests, it told rightly whether a magnet has a net moment or is an antiferromagnet in 4 of 7, gave moments to 7 of 18 that have no magnetic order, and made weak magnets' moments several times too large. Its competing phases and elements may have used any of our builds. Put on one zero, their energies agreed within 0.13 meV per atom in nine of ten, but about one magnetic run in fifty ended in another state."}, "notes": ["The moments are spins alone, and a site's is that within a sphere whose radius is about 0.4 of its atom's shortest bond.", "The values leave out spin–orbit coupling."], "caution": "Some of these results are doubtful; see the notes after them.", "values": {"magnetic_order": "ferromagnetic", "kind_of_order_is_decided_in_this_method": false, "net_moment_μB_per_formula_unit": 1.91, "magnetisation_T": 0.16, "site_moments_μB": {"Nb": 0.18, "Au": 0.08}, "spin_polarisation_at_fermi_level_percent": -4, "list_of_orders": [{"order": "parallel spins", "energy_meV_per_magnetic_atom": 0}, {"order": "no moments", "energy_meV_per_magnetic_atom": 1.9}]}, "structure": {"cell": {"a": 5.202}, "sites": [["Nb", "6f", 0.2512, 0, 0.5], ["Au", "1a", 0, 0, 0], ["Al", "1b", 0.5, 0.5, 0.5]], "relaxed_in": "r²SCAN", "starting_structure": "a guess, made by putting other elements into another crystal's structure, and relaxing or resizing it with learned potentials"}, "ground_state": {"method": "r²SCAN", "program": "dft", "energy_above_hull_meV_per_atom": 20}, "notes_on_the_results": {"notes": ["By their coarse meshes of k-points, the list's energies can be several meV off.", "The polarisation is averaged over about 0.1 eV, and is negative since it favours the minority spin.", "The magnetic order is undecided, since the lowest states are too close to rank with confidence. One of them has no moments, and the values are for another. DFT often gives a metal weak moments that the real one lacks, so this one's may not be real.", "This is the lowest state found from seven collinear starts. The list's distances and energies, per Nb, are from rougher runs with fewer k-points, on the structure relaxed from parallel spins. With the full k-points, and relaxed only where that promised a gain, the best other state lies 3.2 meV per Nb higher.", "Its states at the Fermi level have no value with spin–orbit coupling, since the ground state and the further runs with it and without it don't all have the same net moment, which may or may not be the coupling's doing."]}}